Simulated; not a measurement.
{"series": "Core-level shifts of the host's atoms around a guest on a site of P next to S on a site of P in zinc-blende InP", "what_changes": "the guest and the charge, and with them at times the shape or the kind of site", "about": "These values are gathered from the members' own records, and the series may have further members that aren't given here. A pair of members is compared in the methods that have both. The methods disagree on it if two put it in opposite orders, each by more than any stated margin, and it's otherwise too close to tell if one is within that margin. Signs are counted likewise. A percentage is null where the mean size is within the margin. Agreement between methods doesn't show that they're right.", "quantities": [{"quantity": "the In 3d shift of the defect's own In, or else of the one whose bonds it changes most, or if our count of bonds finds none, of the one within 5.5 Å that has the largest initial-state shift, against its own site in the perfect crystal (or, if it's on none, the mean of the sites), in eV", "methods_and_checks": ["Each is a ΔSCF shift in VASP, with a whole core hole, on r²SCAN's structure in a cell of 216 sites, and is positive for a higher binding energy. A small v is a vacancy. This method missed its lab check: r²SCAN's shifts of hosts' atoms were a mean 56% off those measured for the same bonds at surfaces, at interfaces and in films, mostly too large at charged defects and too small at neutral ones, and its shifts of guests were 89% off. That of Si–H in silicon had the wrong sign, and no metal's line was checked. With one k-point, atoms that should be alike beside a deep defect in silicon can differ in their places and shifts, and the most shifted of them is the one given. This host's narrow gap probably gives it the same error."], "members": [{"member": "C_P–S_P(0)", "note": "The In is on or near a site of its own, 2.2 Å from the nearest part of the defect, and has 1 C at 2.21 Å, 2 P at 2.58 Å and 1 S at 2.75 Å.", "r²SCAN": 0.08, "HSE06": 0.09, "PBEsol": 0.07}, {"member": "N_P–S_P(+1)", "note": "The In is on or near a site of its own, 2.2 Å from the nearest part of the defect, and has 1 N at 2.22 Å, 2 P at 2.56 Å and 1 S at 2.70 Å.", "r²SCAN": 0.7, "HSE06": 0.74, "PBEsol": 0.62}], "agreement": {"margin": 0.1, "all methods": {"on_each_member's_sign": {"agree": 1, "disagree": 0, "too_close_to_tell": 1}, "on_each_pair's_order": {"agree": 1, "disagree": 0}}, "HSE06 against r²SCAN": {"on_each_member's_sign": {"agree": 1, "disagree": 0, "too_close_to_tell": 1}, "on_each_pair's_order": {"agree": 1, "disagree": 0}, "mean_difference": 0.025, "mean_absolute_difference_as_percent_of_the_mean_size": 6.4, "mean_absolute_difference_in_changes_between_members_as_percent_of_their_mean_size": 4.8}, "PBEsol against r²SCAN": {"on_each_member's_sign": {"agree": 1, "disagree": 0, "too_close_to_tell": 1}, "on_each_pair's_order": {"agree": 1, "disagree": 0}, "mean_difference": -0.045, "mean_absolute_difference_as_percent_of_the_mean_size": 11.5, "mean_absolute_difference_in_changes_between_members_as_percent_of_their_mean_size": 11.3}}}]}